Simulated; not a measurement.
{"step": "ring-C6* → chain-C6*", "abbreviations": {"ring-C6": "a ring of bare carbon atoms, C6", "chain-C6": "a chain of bare carbon atoms, C6"}, "face": "Rh(111)", "method": "r²SCAN+rVV10 single points in two plane-wave PAW programs, our DFT code and VASP 6.6.1 (at 600 eV, mostly on its GW or hard potentials, with real-space projectors and from a rough start in RPBE), on a saddle and the minima on its two sides, as rev-vdW-DF2 made them from a learned potential's path. They share the slab of 64 atoms, the k-mesh and the smearing. Both values are without spin, so that they can be compared. rev-vdW-DF2 found no moment at the saddle, though r²SCAN may have a lower, magnetic state. The minima needn't be the lowest states of the reactants and products, and a star marks what is adsorbed. This tests the programs, and says nothing of the functional's own error.", "bonded": {"before": "C to 2 Rh (×6)", "top": "C to 2 Rh (×6)", "after": "C to 2 Rh (×6)"}, "top_above_the_minimum_before_it_eV": {"our DFT code": 1.169, "VASP": 1.177, "difference": "0.008 eV, 0.7% of their mean size"}, "top_above_the_minimum_after_it_eV": {"our DFT code": 0.81, "VASP": 0.804, "difference": "0.006 eV, 0.7% of their mean size"}, "run_times": ["r²SCAN+rVV10 single point on a slab in our DFT code, with a search for lower electronic states, 3 runs (70 atoms): 112 to 432 s each on 16 vCPUs (AMD EPYC, Intel Xeon)."]}